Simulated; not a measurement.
{"material": "Fm-3m ThN(100) on I4/mmm SnF₄(001)", "family": "metals on semiconductors and insulators", "design": {"substrate": "SnF4", "film": "ThN", "fit": 1}, "method": "Our DFT code. r²SCAN+rVV10 with PAW at 480 eV and a dipole correction, on two stoichiometric slabs that meet at one interface, in vacuum. A metal's slab is about 12 Å thick, and another's about 18 to 22 Å, or less in the densest crystals. The learned potential PET-MAD, with D3, thins the strained film, relaxes each slab's far face, and searches the placings of a few stored endings. It moves a magnetic metal, and some other magnets, only as a whole, and those thin as a usual metal does. For up to three pairs of endings, DFT then relaxes up to 6 Å on each side of the interface, with the rest of the film rigid, and the same atoms of each slab alone. The values are those of the pair with the highest work of separation less the cost of its two cuts, which is the potential's less what the bare slabs gain in DFT. Band edges are the unstrained bulk crystals' in HSE06, plus spin–orbit shifts from r²SCAN in VASP where an element is as heavy as Cu (in a magnet, only with Se, Br, Te or I). They are lined up by the atoms' potentials in each slab's middle, and followed to the interface along any field there. Where a metal's carriers enter r²SCAN's own bands, they are read just behind the relaxed atoms. The crystals were relaxed once beforehand in VASP's r²SCAN+rVV10, and PET-MAD ranked their faces.", "check_against_measurements": {"summary": "The barriers were compared with published measurements on 249 pairs, whatever face was measured and with a pair's two barriers related by its measured gap, and were 0.45 eV off for electrons and 0.53 for holes (root mean square), with the largest misses on wide gaps. Their differences between two substrates under one metal beat predicting none, though for electrons only narrowly without the gaps of over 5 eV, but those between two metals on one substrate didn't: they were 0.44 eV off against 0.38, though 70% of those measured at 0.2 eV or more had the right sign. The works were compared with those of 62 pairs, mostly from liquid drops on ceramics or glass and then raised by 28% (the median by which the solid metals' calculated surface energies exceed their liquids' measured surface tensions), and were 0.76 J/m² too high on average, most of all on nitrides, SiC and diamond, and their differences were worse than predicting none (1.04 against 0.54 J/m²). The dipole is unchecked. Where two metals' barriers were calculated to differ by 0.65 eV or more, the measured difference was typically a third of that, so a ranking of metals is the calculation's, and may not hold in real contacts. The 25 electron barriers that were calculated at 0.6 eV or less, with 1.5 eV or more for holes, were 0.5 eV too low on average. About a fifth of the library was added after this comparison: most of its magnets, ordered alloys and semimetals, every crystal of over 24 atoms, and those with Pr, Nd or a noble gas. Eleven electron barriers with those metals, seven of them Cr's, were then 0.77 eV off, or 0.43 without Cr on BN, which was 2.2 eV too low. Three more were stopped unfinished.", "properties": {"electron barrier": {"bar": "missed, with an error in a change of substrate of 0.63 eV, against a bar of 0.40 and 1.31 for predicting no change", "least_change_taken_as_resolved": "0.65 eV"}, "hole barrier": {"bar": "missed, with an error in a change of substrate of 0.80 eV, against a bar of 0.40 and 1.71 for predicting no change", "least_change_taken_as_resolved": "0.8 eV"}}, "failed": {"a barrier's change between two metals on one substrate": "an error of 0.44 eV, against a bar of 0.40 and 0.38 for predicting no change", "work of separation": "an error in a change of 1.04 J/m², against a bar of 0.45 and 0.54 for predicting no change"}}, "known_limit": "Against measurements of liquid metals on crystals with a gap, this method's works of separation did worse than predicting no change. They are those of ideal, clean faces, and can be many times the measured ones, above all on diamond, SiC and nitrides. Our DFT code often warns that a k-mesh, which is shifted off Γ, lacks the crystal's symmetry. For 107 bulk crystals with that warning, the HSE06 gaps were within 0.1 eV of VASP's. Its effect on the slabs is untested.", "no_result": "In the learned potential PET-MAD the two crystals' atoms mix at once, so the search found no abrupt interface.", "run_times": ["HSE06 band edges of a bulk crystal in our DFT code (5 atoms): 6 s on 16 vCPUs (AMD EPYC).", "r²SCAN+rVV10 potentials and edges of a bulk crystal in our DFT code (5 atoms): 5 s on 16 vCPUs (AMD EPYC)."]}